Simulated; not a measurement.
{"material": "Fm-3m LaSe(100) on Fm-3m PbSe(100)", "family": "metals on semiconductors and insulators", "design": {"substrate": "PbSe", "film": "LaSe", "fit": 1}, "method": "One abrupt interface between two stoichiometric slabs in vacuum, at 0 K, with the film strained to the substrate. Indices are on the axes of each space group's standard setting. Each crystal was relaxed beforehand in r²SCAN+rVV10 in VASP. The learned potential PET-MAD ranked its faces and endings, and with D3 chose the arrangement, and but for magnetic metals and some other magnets set the film's thinning and inner displacements and each slab's far face, which DFT holds as they are. r²SCAN+rVV10 in our DFT code (PAW, 480 eV, dipole correction) relaxed up to 6 Å on each side of the interface, and the same atoms of each slab alone, for up to three pairs of endings. The values are those of the pair with the highest work of separation less the cost of its two cuts, which is the potential's less what the bare slabs gain in DFT. Band edges are those of the unstrained bulk crystals in HSE06, plus any spin–orbit shift, lined up by the atoms' potentials in each slab's middle, and followed to the interface along any field there. The spin–orbit shifts of PbSe are HSE06's own, on that build. They're how far the whole zone's edges move, against the mean potential, when the coupling is turned on.", "check_against_measurements": {"summary": "The barriers were compared with published measurements on 249 pairs, whatever face was measured and with a pair's two barriers related by its measured gap, and were 0.45 eV off for electrons and 0.53 for holes (root mean square), with the largest misses on wide gaps. Their differences between two substrates under one metal beat predicting none, though for electrons only narrowly without the gaps of over 5 eV, but those between two metals on one substrate didn't: they were 0.44 eV off against 0.38, though 70% of those measured at 0.2 eV or more had the right sign. The works were compared with those of 62 pairs, mostly from liquid drops on ceramics or glass and then raised by 28% (the median by which the solid metals' calculated surface energies exceed their liquids' measured surface tensions), and were 0.76 J/m² too high on average, most of all on nitrides, SiC and diamond, and their differences were worse than predicting none (1.04 against 0.54 J/m²). The dipole is unchecked. Where two metals' barriers were calculated to differ by 0.65 eV or more, the measured difference was typically a third of that, so a ranking of metals is the calculation's, and may not hold in real contacts. The 25 electron barriers that were calculated at 0.6 eV or less, with 1.5 eV or more for holes, were 0.5 eV too low on average. About a fifth of the library was added after this comparison: most of its magnets, ordered alloys and semimetals, every crystal of over 24 atoms, and those with Pr, Nd or a noble gas. Eleven electron barriers with those metals, seven of them Cr's, were then 0.77 eV off, or 0.43 without Cr on BN, which was 2.2 eV too low. Three more were stopped unfinished.", "properties": {"electron barrier": {"bar": "missed, with an error in a change of substrate of 0.63 eV, against a bar of 0.40 and 1.31 for predicting no change", "least_change_taken_as_resolved": "0.65 eV"}, "hole barrier": {"bar": "missed, with an error in a change of substrate of 0.80 eV, against a bar of 0.40 and 1.71 for predicting no change", "least_change_taken_as_resolved": "0.8 eV"}}, "failed": {"a barrier's change between two metals on one substrate": "an error of 0.44 eV, against a bar of 0.40 and 0.38 for predicting no change", "work of separation": "an error in a change of 1.04 J/m², against a bar of 0.45 and 0.54 for predicting no change"}}, "known_limit": "Against measurements of liquid metals on crystals with a gap, this method's works of separation did worse than predicting no change. They are those of ideal, clean faces, and can be many times the measured ones, above all on diamond, SiC and nitrides. Our DFT code often warns that a k-mesh, which is shifted off Γ, lacks the crystal's symmetry. For 107 bulk crystals with that warning, the HSE06 gaps were within 0.1 eV of VASP's. Its effect on the slabs is untested.", "warnings": ["Nothing tests how far the two crystals would react in time, or whether this interface could be grown. Other faces, endings or oxygen contents can give very different values."], "caution": "Some of these results are doubtful; see the notes after them.", "substrate": {"formula": "PbSe", "space_group": "Fm-3m", "lattice_lengths_A": [6.145, 6.145, 6.145], "face": "(100)", "cells_in_the_ending": 1, "outer_planes_before_relaxing": "PbSe, PbSe at 3.1 Å", "on_the_relaxed_bare_face": "each element's outermost atom lies at a depth of 0.0 Å for Se and 0.0 Å for Pb", "hse06_gap_eV": 0.15, "r2scan_rvv10_gap_without_spin_orbit_coupling_eV": 0.57, "spin_orbit_coupling_included": true, "bare_ionisation_energy_eV": 4.46, "bare_electron_affinity_eV": 4.3}, "film": {"formula": "LaSe", "space_group": "Fm-3m", "lattice_lengths_A": [6.083, 6.083, 6.083], "face": "(100)", "cells_in_the_ending": 1, "outer_planes_before_relaxing": "LaSe, LaSe at 3.0 Å", "on_the_relaxed_bare_face": "each element's outermost atom lies at a depth of 0.0 Å for Se and 0.3 Å for La", "note": "The lattice lengths are the unstrained crystal's, and the bare levels the strained film's.", "bare_work_function_eV": 2.33}, "fit": "1 cell of LaSe(100) on 1 of PbSe(100), with [01-1] along [011], in 18.9 Å² and 24 atoms; the film is strained by +1.0% and +1.0% in the plane and −0.1% along its normal", "values": {"electron_barrier_eV": null, "hole_barrier_eV": null, "work_of_separation_J_per_m2": 1.05, "shortest_distance_across_A": 3.08, "interface_dipole_eV": null}, "standard_errors": {"electron_barrier_eV": null, "hole_barrier_eV": null, "interface_dipole_eV": null}, "definitions": {"electron_barrier_eV": "The substrate's conduction edge less the Fermi level.", "hole_barrier_eV": "The Fermi level less the substrate's valence edge.", "work_of_separation_J_per_m2": "The energy to part the interface into two relaxed slabs, with the film still strained.", "shortest_distance_across_A": "The shortest distance between an atom of the substrate and one of the film.", "interface_dipole_eV": "How far joining raises the film's levels against the substrate's, from where a common vacuum level puts them.", "standard_errors": "Rough allowances for tied endings, a field in a slab, charge in r²SCAN's bands or a semimetal's gap on the k-mesh. They aren't statistical, and leave out the method's own error."}, "search": ["the learned potential PET-MAD, with D3's dispersion, relaxed 32 placings, and has a work of separation of 1.11 J/m² for this one", "PbSe ends, before relaxing and in one cell of its face, in PbSe, PbSe at 3.1 Å", "LaSe ends, before relaxing and in one cell of its face, in LaSe, LaSe at 3.0 Å"], "other_endings": [], "bonding": "shortest distance across 3.08 Å (La–Se, the film's atom first); contacts within 1.17 times their covalent radii and 0.7 Å of both atoms' shortest: La–Se 5.3 per nm² at 3.08 Å", "structure": {"cell_A": [[4.345, 0.0, 0.0], [0.0, 4.345, 0.0], [0.0, 0.0, 48.0]], "symbols": "Pb Se Pb Se Pb Se Pb Se Pb Se Pb Se Pb Se Pb Se La Se La Se La Se La Se", "substrate_atoms": 16, "positions_from_the_learned_potential_A": [[2.17, 2.17, 7.11], [4.34, 4.34, 7.09], [4.34, 4.34, 9.99], [2.17, 2.17, 10.0], [2.17, 2.17, 13.2], [0.0, 0.0, 13.2], [0.0, 0.0, 16.27], [2.17, 2.17, 16.27], [2.17, 2.17, 19.34], [0.0, 0.0, 19.34], [0.0, 0.0, 22.41], [2.17, 2.17, 22.41], [2.16, 2.16, 25.4], [4.34, 4.33, 25.53], [4.32, 4.33, 28.48], [2.13, 2.14, 28.67], [4.27, 4.3, 40.62], [2.1, 2.12, 40.91], [2.1, 2.12, 37.77], [4.27, 4.29, 37.73], [4.28, 4.29, 34.75], [2.1, 2.12, 34.72], [2.11, 2.12, 31.7], [4.28, 4.3, 31.69]], "relaxed_positions_A": [[2.17, 2.17, 7.11], [4.34, 4.34, 7.09], [4.34, 4.34, 9.99], [2.17, 2.17, 10.0], [2.17, 2.17, 13.2], [0.0, 0.0, 13.2], [0.0, 0.0, 16.27], [2.17, 2.17, 16.27], [2.17, 2.17, 19.34], [0.0, 0.0, 19.34], [0.0, 0.0, 22.41], [2.17, 2.17, 22.41], [2.15, 2.15, 25.42], [4.32, 4.32, 25.52], [4.31, 4.32, 28.48], [2.12, 2.13, 28.66], [4.28, 4.3, 40.63], [2.11, 2.13, 40.92], [2.11, 2.13, 37.78], [4.28, 4.3, 37.74], [4.28, 4.3, 34.78], [2.11, 2.13, 34.73], [2.11, 2.13, 31.74], [4.29, 4.3, 31.66]], "largest_force_eV_per_A": 0.027}, "notes_on_the_results": {"warnings": ["Spin–orbit coupling may close or invert PbSe's gap, so its edges may be out by a few tenths of an eV.", "The Fermi level has reached r²SCAN's own conduction band, whose carriers hold it back, so the barriers are less sure. The edges are read just behind the relaxed atoms.", "The comparison with measurements had no search of the whole zone, and took every spin–orbit shift from r²SCAN, so it doesn't test how the edges of PbSe are found here."], "why_null": "Values of electron_barrier_eV, hole_barrier_eV and interface_dipole_eV that aren't known to be sound are left out."}, "run_times": ["structure search with the learned potential PET-MAD and D3 (24 atoms): 44 s on 16 vCPUs (Intel Xeon).", "r²SCAN+rVV10 potentials and edges of a bulk crystal in our DFT code (2 atoms): 4 s on 16 vCPUs (AMD EPYC).", "HSE06 band edges of a bulk crystal in our DFT code (2 atoms): 6 s on 16 vCPUs (AMD EPYC).", "r²SCAN+rVV10 relaxation of a slab in our DFT code, 3 runs (8 to 24 atoms): 23 to 106 s each on 16 vCPUs (Intel Xeon).", "r²SCAN+rVV10 single point of a slab in our DFT code, 3 runs (8 to 24 atoms): 13 to 126 s each on 16 vCPUs (AMD EPYC, Intel Xeon).", "HSE06 band edges of PbSe, at listed points and over the zone, in our DFT code (2 atoms): 9 s on 16 vCPUs (Intel Xeon).", "HSE06 band edges of PbSe over the zone, without and with spin–orbit coupling, each started from r²SCAN, in our DFT code (2 atoms): 41 s on 16 vCPUs (Intel Xeon)."]}